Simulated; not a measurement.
{"material": "R-3c InBO₃(10-14) on R-3c IrF₃(10-14)", "family": "junctions of semiconductors and insulators", "design": {"substrate": "IrF3", "film": "InBO3", "fit": 1}, "method": "One abrupt interface between two stoichiometric slabs in vacuum, at 0 K, with the film strained to the substrate. Indices are on the axes of each space group's standard setting. Each crystal was relaxed beforehand in r²SCAN+rVV10 in VASP. The learned potential PET-MAD ranked its faces and endings, and with D3 chose the arrangement, and but for magnetic metals and some other magnets set the film's thinning and inner displacements and each slab's far face, which DFT holds as they are. r²SCAN+rVV10 in our DFT code (PAW, 480 eV, dipole correction) relaxed up to 6 Å on each side of the interface, and the same atoms of each slab alone, for up to three pairs of endings. The values are those of the pair with the highest work of separation less the cost of its two cuts, which is the potential's less what the bare slabs gain in DFT. Band edges are those of the unstrained bulk crystals in HSE06, plus any spin–orbit shift from r²SCAN in VASP, lined up by the atoms' potentials in each slab's middle, and followed to the interface along any field there.", "check_against_measurements": {"summary": "The valence offsets were compared with published measurements on 103 pairs, whatever face was measured, and the conduction offsets on 40, many of them derived from measured gaps. They were 0.91 and 0.93 eV off (root mean square). Half of the valence offsets were within 0.38 eV, but 19 missed by over 1 eV, and the worst by 3.9 eV. Sorted afterwards, those with a face that is said to be made neutral by a partly filled plane, or with a warning of a field, did no better than predicting no change, and those with a gap of over 6 eV were about 1.2 eV off. The work and the dipole are unchecked. About a fifth of the library was added after this comparison: most of its magnets, ordered alloys and semimetals, every crystal of over 24 atoms, and those with Pr, Nd or a noble gas.", "properties": {"valence offset": {"bar": "missed, with a mean error in a change of 0.92 eV, against a bar of 0.35 and 1.76 for predicting no change", "least_change_taken_as_resolved": "0.95 eV"}, "conduction offset": {"bar": "missed, with a mean error in a change of 0.70 eV, against a bar of 0.35 and 1.42 for predicting no change", "least_change_taken_as_resolved": "0.95 eV"}}}, "known_limit": "Our DFT code often warns that a k-mesh, which is shifted off Γ, lacks the crystal's symmetry. For 107 bulk crystals with that warning, the HSE06 gaps were within 0.1 eV of VASP's. Its effect on the slabs is untested.", "warnings": ["Nothing tests how far the two crystals would react in time, or whether this interface could be grown. Other faces, endings or oxygen contents can give very different values."], "caution": "Some of these results are doubtful; see the notes after them.", "substrate": {"formula": "IrF3", "space_group": "R-3c", "lattice_lengths_A": [4.888, 4.888, 13.604], "face": "(10-14)", "cells_in_the_ending": 1, "outer_planes_before_relaxing": "F₂, Ir₂F₂ at 0.9 Å, F₂ at 1.7 Å, F₂ at 2.7 Å", "on_the_relaxed_bare_face": "each element's outermost atom lies at a depth of 0.0 Å for F and 1.6 Å for Ir", "hse06_gap_eV": 3.23, "r2scan_rvv10_gap_without_spin_orbit_coupling_eV": 1.74, "spin_orbit_coupling_included": true, "bare_ionisation_energy_eV": 8.56, "bare_electron_affinity_eV": 5.33}, "film": {"formula": "InBO3", "space_group": "R-3c", "lattice_lengths_A": [4.84, 4.84, 15.442], "face": "(10-14)", "cells_in_the_ending": 1, "outer_planes_before_relaxing": "O₂, In₂B₂O₂ at 0.8 Å, O₂ at 1.6 Å, O₂ at 2.8 Å", "on_the_relaxed_bare_face": "each element's outermost atom lies at a depth of 0.0 Å for O, 0.8 Å for B and 0.9 Å for In", "note": "The lattice lengths are the unstrained crystal's, and the bare levels the strained film's.", "hse06_gap_eV": 4.76, "r2scan_rvv10_gap_without_spin_orbit_coupling_eV": 3.6, "spin_orbit_coupling_included": true, "bare_ionisation_energy_eV": 8.73, "bare_electron_affinity_eV": 3.97}, "fit": "1 cell of InBO₃(10-14) on 1 of IrF₃(10-14), with [1-210] along [1-210], in 35.4 Å² and 126 atoms; the film is strained by +1.0% and −4.7% in the plane and +1.9% along its normal", "values": {"valence_offset_eV": -2.37, "conduction_offset_eV": -0.84, "work_of_separation_J_per_m2": 2.96, "shortest_distance_across_A": 2.05, "interface_dipole_eV": -2.21, "alignment": "staggered (type II), with the lower conduction edge in InBO₃ and the higher valence edge in IrF₃"}, "standard_errors": {}, "definitions": {"valence_offset_eV": "The film's valence edge less the substrate's.", "conduction_offset_eV": "The film's conduction edge less the substrate's.", "work_of_separation_J_per_m2": "The energy to part the interface into two relaxed slabs, with the film still strained.", "shortest_distance_across_A": "The shortest distance between an atom of the substrate and one of the film.", "interface_dipole_eV": "How far joining raises the film's levels against the substrate's, from where a common vacuum level puts them."}, "search": ["the learned potential PET-MAD, with D3's dispersion, relaxed 48 placings of 3 pairs of endings, and has a work of separation of 2.79 J/m² for this one", "IrF₃ ends, before relaxing and in one cell of its face, in F₂, Ir₂F₂ at 0.9 Å, F₂ at 1.7 Å, F₂ at 2.7 Å", "InBO₃ ends, before relaxing and in one cell of its face, in O₂, In₂B₂O₂ at 0.8 Å, O₂ at 1.6 Å, O₂ at 2.8 Å"], "other_endings": [], "bonding": "shortest distance across 2.05 Å (O–Ir, the film's atom first); contacts within 1.17 times their covalent radii and 0.7 Å of both atoms' shortest: O–Ir 5.7 per nm² at 2.05 Å, In–F 5.7 per nm² at 2.10 Å", "structure": {"cell_A": [[4.888, 0.0, 0.0], [0.0, 7.24, 0.0], [0.0, 0.0, 51.2]], "symbols": "F F Ir Ir F F F F F F Ir Ir F F F F F F Ir Ir F F F F F F Ir Ir F F F F F F Ir Ir F F F F F F Ir Ir F F F F F F Ir Ir F F F F O O In In B B O O O O O O In In B B O O O O O O In In B B O O O O O O In In B B O O O O O O In In B B O O O O O O In In B B O O O O O O In In B B O O O O", "substrate_atoms": 56, "positions_from_the_learned_potential_A": [[1.27, 2.89, 6.51], [3.62, 6.5, 6.51], [4.87, 5.77, 7.73], [0.01, 2.15, 7.73], [0.89, 0.33, 7.64], [4.0, 3.95, 7.63], [3.28, 1.28, 8.66], [1.6, 4.9, 8.66], [4.13, 6.01, 9.56], [0.76, 2.38, 9.56], [2.44, 1.65, 10.43], [2.45, 5.27, 10.43], [3.31, 3.45, 10.42], [1.58, 7.07, 10.42], [0.8, 4.52, 11.31], [4.08, 0.9, 11.31], [1.65, 2.02, 12.26], [3.23, 5.64, 12.26], [4.89, 4.9, 13.12], [4.89, 1.28, 13.12], [0.87, 6.71, 13.12], [4.02, 3.09, 13.12], [3.23, 0.54, 13.97], [1.65, 4.16, 13.97], [4.1, 5.32, 14.91], [0.79, 1.7, 14.91], [2.44, 0.96, 15.77], [2.44, 4.58, 15.77], [3.31, 2.77, 15.77], [1.58, 6.39, 15.77], [0.79, 3.84, 16.62], [4.1, 0.22, 16.62], [1.65, 1.38, 17.56], [3.23, 5.0, 17.56], [4.89, 4.26, 18.42], [4.89, 0.64, 18.42], [0.87, 6.07, 18.42], [4.02, 2.45, 18.42], [3.23, 7.14, 19.27], [1.65, 3.52, 19.27], [4.09, 4.65, 20.22], [0.8, 1.03, 20.22], [2.44, 0.26, 21.09], [2.45, 3.88, 21.09], [3.3, 2.07, 21.09], [1.59, 5.69, 21.08], [0.79, 3.13, 21.92], [4.11, 6.75, 21.92], [1.65, 0.63, 22.89], [3.24, 4.25, 22.9], [0.02, 3.5, 23.76], [4.87, 7.12, 23.76], [0.87, 5.32, 23.75], [4.03, 1.7, 23.75], [3.24, 6.32, 24.58], [1.66, 2.7, 24.58], [4.07, 1.45, 44.69], [0.83, 5.07, 44.69], [2.4, 6.04, 43.76], [2.5, 2.42, 43.76], [0.09, 4.25, 43.93], [4.81, 0.63, 43.93], [3.58, 4.26, 43.97], [1.32, 0.64, 43.97], [0.7, 3.36, 43.04], [4.19, 6.97, 43.04], [1.73, 5.73, 41.74], [3.17, 2.12, 41.74], [0.03, 3.09, 40.96], [4.87, 6.71, 40.96], [2.47, 1.27, 40.92], [2.43, 4.89, 40.92], [1.1, 1.26, 40.96], [3.8, 4.89, 40.96], [3.15, 0.42, 40.1], [1.75, 4.04, 40.1], [4.18, 2.77, 38.91], [0.71, 6.39, 38.91], [2.45, 0.13, 38.06], [2.45, 3.75, 38.06], [0.03, 5.56, 38.06], [4.87, 1.94, 38.06], [3.54, 5.56, 38.06], [1.36, 1.94, 38.06], [0.71, 4.74, 37.21], [4.18, 1.12, 37.21], [1.74, 7.07, 36.02], [3.16, 3.45, 36.02], [0.01, 4.44, 35.17], [0.0, 0.82, 35.17], [2.47, 2.63, 35.17], [2.43, 6.25, 35.17], [1.09, 2.63, 35.17], [3.81, 6.25, 35.17], [3.16, 1.8, 34.32], [1.74, 5.42, 34.32], [4.18, 4.13, 33.13], [0.71, 0.51, 33.12], [2.45, 1.5, 32.27], [2.45, 5.12, 32.28], [0.03, 6.93, 32.27], [4.87, 3.31, 32.27], [3.54, 6.93, 32.27], [1.36, 3.31, 32.27], [0.71, 6.1, 31.42], [4.18, 2.49, 31.42], [1.75, 1.22, 30.22], [3.14, 4.84, 30.22], [4.89, 5.79, 29.41], [0.01, 2.17, 29.41], [2.47, 3.99, 29.38], [2.43, 0.37, 29.38], [1.09, 3.99, 29.34], [3.8, 0.37, 29.35], [3.17, 3.16, 28.54], [1.73, 6.78, 28.54], [4.17, 5.5, 27.33], [0.72, 1.88, 27.33], [2.46, 2.89, 26.54], [2.44, 6.52, 26.54], [0.02, 1.08, 26.47], [4.87, 4.7, 26.47], [3.54, 1.09, 26.47], [1.36, 4.71, 26.47], [0.73, 0.25, 25.61], [4.17, 3.87, 25.62]], "relaxed_positions_A": [[1.27, 2.89, 6.51], [3.62, 6.5, 6.51], [4.87, 5.77, 7.73], [0.01, 2.15, 7.73], [0.89, 0.33, 7.64], [4.0, 3.95, 7.63], [3.28, 1.28, 8.66], [1.6, 4.9, 8.66], [4.13, 6.01, 9.56], [0.76, 2.38, 9.56], [2.44, 1.65, 10.43], [2.45, 5.27, 10.43], [3.31, 3.45, 10.42], [1.58, 7.07, 10.42], [0.8, 4.52, 11.31], [4.08, 0.9, 11.31], [1.65, 2.02, 12.26], [3.23, 5.64, 12.26], [4.89, 4.9, 13.12], [4.89, 1.28, 13.12], [0.87, 6.71, 13.12], [4.02, 3.09, 13.12], [3.23, 0.54, 13.97], [1.65, 4.16, 13.97], [4.1, 5.32, 14.91], [0.79, 1.7, 14.91], [2.44, 0.96, 15.77], [2.44, 4.58, 15.77], [3.31, 2.77, 15.77], [1.58, 6.39, 15.77], [0.79, 3.84, 16.62], [4.1, 0.22, 16.62], [1.65, 1.38, 17.56], [3.23, 5.0, 17.56], [4.89, 4.26, 18.42], [4.89, 0.64, 18.42], [0.87, 6.07, 18.42], [4.02, 2.45, 18.42], [3.23, 7.14, 19.27], [1.65, 3.52, 19.27], [4.1, 4.67, 20.22], [0.79, 1.04, 20.22], [2.44, 0.28, 21.08], [2.45, 3.9, 21.07], [3.31, 2.09, 21.07], [1.58, 5.71, 21.07], [0.77, 3.15, 21.9], [4.12, 6.77, 21.9], [1.65, 0.68, 22.88], [3.25, 4.3, 22.88], [0.02, 3.54, 23.72], [4.87, 7.16, 23.72], [0.88, 5.36, 23.73], [4.01, 1.74, 23.73], [3.22, 6.37, 24.54], [1.67, 2.75, 24.54], [4.06, 1.52, 44.64], [0.83, 5.14, 44.64], [2.39, 6.11, 43.71], [2.5, 2.49, 43.71], [0.08, 4.32, 43.88], [4.81, 0.7, 43.88], [3.57, 4.33, 43.92], [1.32, 0.71, 43.92], [0.7, 3.43, 42.99], [4.19, 7.05, 42.99], [1.73, 5.8, 41.69], [3.16, 2.19, 41.69], [0.02, 3.16, 40.91], [4.87, 6.78, 40.91], [2.47, 1.34, 40.87], [2.43, 4.96, 40.87], [1.09, 1.33, 40.91], [3.8, 4.96, 40.91], [3.14, 0.49, 40.05], [1.75, 4.11, 40.05], [4.18, 2.84, 38.86], [0.71, 6.46, 38.86], [2.45, 0.2, 38.01], [2.45, 3.82, 38.01], [0.02, 5.63, 38.01], [4.87, 2.01, 38.01], [3.53, 5.63, 38.01], [1.36, 2.01, 38.01], [0.71, 4.81, 37.16], [4.18, 1.19, 37.16], [1.74, 7.14, 35.97], [3.15, 3.52, 35.97], [0.0, 4.51, 35.12], [0.0, 0.89, 35.12], [2.47, 2.7, 35.12], [2.43, 6.32, 35.12], [1.09, 2.7, 35.12], [3.8, 6.32, 35.12], [3.15, 1.87, 34.27], [1.74, 5.49, 34.27], [4.18, 4.2, 33.08], [0.71, 0.59, 33.07], [2.45, 1.57, 32.22], [2.45, 5.19, 32.23], [0.02, 7.0, 32.22], [4.87, 3.38, 32.22], [3.53, 7.0, 32.22], [1.36, 3.38, 32.22], [0.71, 6.17, 31.37], [4.18, 2.56, 31.37], [1.74, 1.29, 30.19], [3.15, 4.91, 30.19], [4.88, 5.87, 29.33], [0.01, 2.25, 29.33], [2.47, 4.07, 29.35], [2.42, 0.44, 29.35], [1.09, 4.06, 29.34], [3.8, 0.44, 29.34], [3.16, 3.23, 28.51], [1.73, 6.85, 28.51], [4.17, 5.58, 27.29], [0.72, 1.96, 27.29], [2.46, 2.96, 26.47], [2.43, 6.58, 26.47], [0.02, 1.15, 26.43], [4.87, 4.77, 26.43], [3.54, 1.15, 26.46], [1.35, 4.77, 26.46], [0.73, 0.32, 25.59], [4.16, 3.94, 25.59]], "largest_force_eV_per_A": 0.051}, "notes_on_the_results": {"warnings": ["Alone, the slab of IrF₃ has states deep in its gap, as a face that isn't fully reconstructed does. Its bare levels, the dipole and the work may therefore be far from a real surface's, and so may the line-up where the crystals hardly bond.", "Alone, the slab of IrF₃ has rearranged, moving an atom of F by 1.7 Å. Its bare levels are that slab's, and the work is measured against it."]}, "run_times": ["structure search with the learned potential PET-MAD and D3 (126 atoms): 516 s on 16 vCPUs (AMD EPYC).", "r²SCAN+rVV10 potentials and edges of a bulk crystal in our DFT code, 2 runs (8 to 10 atoms): 5 to 7 s each on 16 vCPUs (AMD EPYC, Intel Xeon).", "HSE06 band edges of a bulk crystal in our DFT code, 2 runs (8 to 10 atoms): 9 s each on 16 vCPUs (AMD EPYC, Intel Xeon).", "r²SCAN+rVV10 relaxation of a slab in our DFT code, 3 runs (56 to 126 atoms): 49 to 680 s each on 16 vCPUs (Intel Xeon).", "r²SCAN+rVV10 single point of a slab in our DFT code, 3 runs (56 to 126 atoms): 29 to 210 s each on 16 vCPUs (Intel Xeon)."]}